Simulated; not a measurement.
{"series": "Ordered monolayers: R–SH → RS* + ½ H₂; bare Ir(111); 2.24 molecules per nm²", "what_changes": "the tail", "about": "These values are gathered from the members' own records, and the series may have further members that aren't given here. A pair of members is compared in the methods that have both. The methods disagree on it if two put it in opposite orders, each by more than any stated margin, and it's otherwise too close to tell if one is within that margin. Signs are counted likewise. A percentage is null where the mean size is within the margin. Agreement between methods doesn't show that they're right.", "quantities": [{"quantity": "the energy of the equation, per molecule, in eV", "methods_and_checks": ["Plane-wave PAW DFT in VASP 6.6.1, at 0 K with no vibrations. rev-vdW-DF2 relaxed the structures, and r²SCAN+rVV10, optB88-vdW and BEEF-vdW are single points on those. These calculations missed our marks against measured monolayers, as their changes of work function are off by 69 to 87%, mostly too negative, and their energies are unchecked. A second, harder search of 55 random layers found a packing over 0.1 eV lower for 3 of them, by up to 0.3 eV (16%). It moved their changes of work function, which depend strongly on the packing, by about 0.14 eV (12%) on average, and by up to 1.6 eV."], "members": [{"member": "R = 1H,1H,2H,2H-perfluorohexyl", "rev-vdW-DF2": -2.18, "r²SCAN+rVV10": -2.43, "optB88-vdW": -2.32, "BEEF-vdW": -1.78}, {"member": "R = 1H,1H,2H,2H-perfluorodecyl", "rev-vdW-DF2": -2.41, "r²SCAN+rVV10": -2.76, "optB88-vdW": -2.77, "BEEF-vdW": -2.11}], "agreement": {"margin": 0.1, "all methods": {"on_each_member's_sign": {"agree": 2, "disagree": 0}, "on_each_pair's_order": {"agree": 1, "disagree": 0}}, "r²SCAN+rVV10 against rev-vdW-DF2": {"on_each_member's_sign": {"agree": 2, "disagree": 0}, "on_each_pair's_order": {"agree": 1, "disagree": 0}, "mean_difference": -0.3, "mean_absolute_difference_as_percent_of_the_mean_size": 13.1, "mean_absolute_difference_in_changes_between_members_as_percent_of_their_mean_size": 43.5}, "optB88-vdW against rev-vdW-DF2": {"on_each_member's_sign": {"agree": 2, "disagree": 0}, "on_each_pair's_order": {"agree": 1, "disagree": 0}, "mean_difference": -0.25, "mean_absolute_difference_as_percent_of_the_mean_size": 10.9, "mean_absolute_difference_in_changes_between_members_as_percent_of_their_mean_size": 95.7}, "BEEF-vdW against rev-vdW-DF2": {"on_each_member's_sign": {"agree": 2, "disagree": 0}, "on_each_pair's_order": {"agree": 1, "disagree": 0}, "mean_difference": 0.35, "mean_absolute_difference_as_percent_of_the_mean_size": 15.3, "mean_absolute_difference_in_changes_between_members_as_percent_of_their_mean_size": 43.5}}}, {"quantity": "the change of work function, in eV", "methods_and_checks": ["Plane-wave PAW DFT in VASP 6.6.1, at 0 K with no vibrations. rev-vdW-DF2 relaxed the structures, and r²SCAN+rVV10, optB88-vdW and BEEF-vdW are single points on those. These calculations missed our marks against measured monolayers, as their changes of work function are off by 69 to 87%, mostly too negative, and their energies are unchecked. A second, harder search of 55 random layers found a packing over 0.1 eV lower for 3 of them, by up to 0.3 eV (16%). It moved their changes of work function, which depend strongly on the packing, by about 0.14 eV (12%) on average, and by up to 1.6 eV."], "members": [{"member": "R = 1H,1H,2H,2H-perfluorohexyl", "rev-vdW-DF2": -0.49, "r²SCAN+rVV10": -0.46, "optB88-vdW": -0.46, "BEEF-vdW": -0.36}, {"member": "R = 1H,1H,2H,2H-perfluorodecyl", "rev-vdW-DF2": -0.5, "r²SCAN+rVV10": -0.48, "optB88-vdW": -0.46, "BEEF-vdW": -0.37}], "agreement": {"margin": 0.3, "all methods": {"on_each_member's_sign": {"agree": 2, "disagree": 0}, "on_each_pair's_order": {"agree": 0, "disagree": 0, "too_close_to_tell": 1}}, "r²SCAN+rVV10 against rev-vdW-DF2": {"on_each_member's_sign": {"agree": 2, "disagree": 0}, "on_each_pair's_order": {"agree": 0, "disagree": 0, "too_close_to_tell": 1}, "mean_difference": 0.025, "mean_absolute_difference_as_percent_of_the_mean_size": 5.1, "mean_absolute_difference_in_changes_between_members_as_percent_of_their_mean_size": null}, "optB88-vdW against rev-vdW-DF2": {"on_each_member's_sign": {"agree": 2, "disagree": 0}, "on_each_pair's_order": {"agree": 0, "disagree": 0, "too_close_to_tell": 1}, "mean_difference": 0.035, "mean_absolute_difference_as_percent_of_the_mean_size": 7.1, "mean_absolute_difference_in_changes_between_members_as_percent_of_their_mean_size": null}, "BEEF-vdW against rev-vdW-DF2": {"on_each_member's_sign": {"agree": 2, "disagree": 0}, "on_each_pair's_order": {"agree": 0, "disagree": 0, "too_close_to_tell": 1}, "mean_difference": 0.13, "mean_absolute_difference_as_percent_of_the_mean_size": 26.3, "mean_absolute_difference_in_changes_between_members_as_percent_of_their_mean_size": null}}}]}